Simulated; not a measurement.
{"formula": "RbPdTe", "space_group": "C2/m", "property": "Bader charges", "method": {"name": "r²SCAN+rVV10, with Bader's analysis of the density", "program": "our DFT code", "known_error": "In our tests on over 100 crystals, our DFT code's and VASP's mean charges of an element differed by 0.01 e in the median, and by about 0.3 e at most, in perchlorates, where our DFT code's match a calculation with all the electrons."}, "notes": ["A Bader charge is not an oxidation state: in a salt it's usually smaller, and in an alloy it also counts how the atoms share the space.", "Our own script averages the atoms' charges, and gives any maximum of the density on a bond between two like atoms of a non-metal or metalloid to those atoms.", "Electrons between the atoms, as in an electride, count as an atom's unless the density has a maximum there.", "The values leave out spin–orbit coupling."], "caution": "The crystal's structure or ground state is in some doubt; see the notes after the results.", "structure": {"cell": {"a": 13.425, "b": 4.625, "c": 6.536, "beta": 107.4}, "sites": [["Rb", "4i", 0.1063, 0, 0.295], ["Pd", "4i", 0.2073, 0, 0.8897], ["Te", "4i", 0.3772, 0, 0.2337]], "relaxed_in": "r²SCAN+rVV10", "starting_structure": "a guess, made by putting other elements into another crystal's structure, and relaxing or resizing it with learned potentials"}, "values": {"mean_charges_e": {"Rb": 0.78, "Pd": -0.29, "Te": -0.48}, "mean_basin_volumes_Å3": {"Rb": 29.6, "Pd": 24.8, "Te": 42.4}}, "ground_state": {"method": "r²SCAN+rVV10", "program": "our DFT code", "energy_above_hull_meV_per_atom": 33, "magnetic_order": "none"}, "notes_on_the_results": {"notes": ["The remaining notes are on the crystal's structure and ground state.", "Learned potentials relaxed some other structures of this formula and put them higher, and DFT didn't calculate them, so one may still be lower."]}, "run_times": {"this_property": ["Our DFT code, r²SCAN+rVV10 single point with Bader charges (6 atoms, 432 k-points): 19 s on 16 vCPUs (Intel Xeon)."]}}